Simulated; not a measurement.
{"formula": "Y10NiSb5", "space_group": "Pmc2_1", "property": "Bader charges", "method": {"name": "r²SCAN+rVV10, with Bader's analysis of the density", "program": "our DFT code", "known_error": "In our tests on over 100 crystals, our DFT code's and VASP's mean charges of an element differed by 0.01 e in the median, and by about 0.3 e at most, in perchlorates, where our DFT code's match a calculation with all the electrons."}, "notes": ["Sites are numbered by element in the order of the structure's list, and are given only where an element's atoms differ by 0.05 e or more.", "A Bader charge is not an oxidation state: in a salt it's usually smaller, and in an alloy it also counts how the atoms share the space.", "Our own script averages the atoms' charges, and gives any maximum of the density on a bond between two like atoms of a non-metal or metalloid to those atoms.", "Electrons between the atoms, as in an electride, count as an atom's unless the density has a maximum there.", "The values leave out spin–orbit coupling."], "caution": "The crystal's structure or ground state is in some doubt; see the notes after the results.", "structure": {"cell": {"a": 9.134, "b": 7.985, "c": 11.956}, "sites": [["Y", "2a", 0, 0.0913, 0], ["Y", "2a", 0, 0.2013, 0.2932], ["Y", "2a", 0, 0.3789, 0.5999], ["Y", "2b", 0.5, 0.0945, 0.0065], ["Y", "2b", 0.5, 0.2695, 0.2907], ["Y", "2b", 0.5, 0.4214, 0.5692], ["Y", "4c", 0.1864, 0.4368, 0.8624], ["Y", "4c", 0.2782, 0.069, 0.7273], ["Ni", "2a", 0, 0.1739, 0.7827], ["Sb", "2b", 0.5, 0.3421, 0.8183], ["Sb", "4c", 0.2422, 0.3167, 0.1214], ["Sb", "4c", 0.2574, 0.1836, 0.4666]], "relaxed_in": "r²SCAN+rVV10", "starting_structure": "a guess, made by putting other elements into another crystal's structure, and relaxing or resizing it with learned potentials"}, "values": {"mean_charges_e": {"Y": 1.32, "Ni": -2.78, "Sb": -2.08}, "charges_of_unlike_sites_e": {"Y1": 1.5, "Y2": 1.12, "Y3": 1.41, "Y4": 1.35, "Y5": 1.07, "Y6": 1.52, "Y7": 1.26, "Y8": 1.34, "Sb1": -2.16, "Sb2": -2.03, "Sb3": -2.1}, "mean_basin_volumes_Å3": {"Y": 19.5, "Ni": 33.7, "Sb": 41.5}}, "ground_state": {"method": "r²SCAN+rVV10", "program": "our DFT code", "energy_above_hull_meV_per_atom": 7, "magnetic_order": "ferromagnetic", "kind_of_order_is_decided_in_this_method": false}, "notes_on_the_results": {"notes": ["The remaining notes are on the crystal's structure and ground state.", "The magnetic order is undecided, since the lowest states are too close to rank with confidence. DFT often gives a metal weak moments that the real one lacks, so this one's may not be real."]}, "run_times": {"this_property": ["Our DFT code, r²SCAN+rVV10 single point with Bader charges (32 atoms, 128 k-points, spin-polarised): 25 min on 16 vCPUs (Intel Xeon)."]}}